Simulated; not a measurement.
{"formula": "Au2B2Se3S", "space_group": "C2", "property": "elastic stiffness", "method": {"name": "r²SCAN, from the stresses under small strains with the atoms relaxed, at 0 K", "program": "dft", "known_error": "In our tests of r²SCAN on semiconductors and insulators without moments, the bulk modulus was typically 6% from the measured one (167 crystals), and the shear modulus 4%, mostly too high (57)."}, "notes": ["The values leave out spin–orbit coupling.", "The remaining notes are on the crystal's structure and ground state.", "The gap in r²SCAN is typically 20 to 30% too narrow, by our tests."], "caution": "Some of these results are doubtful; see the notes after them.", "values": {"bulk_modulus_GPa": null, "shear_modulus_GPa": null, "young_modulus_GPa": null, "poisson_ratio": null, "elastically_stable": null, "elastic_constants_GPa": null, "density_g_per_cm3": 7.84}, "structure": {"cell": {"a": 10.797, "b": 5.687, "c": 5.507, "beta": 120.98}, "sites": [["Au", "4c", 0.1133, 0, 0.7947], ["B", "4c", 0.1219, 0.5025, 0.3771], ["Se", "2a", 0, 0.69, 0], ["Se", "4c", 0.2313, 0.2325, 0.3024], ["S", "2b", 0, 0.3539, 0.5]], "relaxed_in": "r²SCAN", "starting_structure": "a guess, made by putting other elements into a structure that a learned potential had relaxed, and scaling its cell"}, "ground_state": {"method": "r²SCAN", "program": "dft", "energy_above_hull_meV_per_atom": 235, "magnetic_order": "none"}, "notes_on_the_results": {"notes": ["A strain of about 1% moves atoms by up to 0.75 Å, and that cell ends about 24 meV per atom below the relaxed crystal. So the crystal is unstable, or only a small barrier keeps it from a lower structure, and there are no reliable elastic constants. Atoms of the site Au move furthest, one of them roughly along [122], under the strain ε₁ = +0.1%, ε₃ = −0.1%, ε₄ = −0.1%, ε₅ = −1.5%, ε₆ = −1.5% (x along a and y in the plane of a and b).", "A linear fit to the stresses all the same gives, in GPa, C₁₁ = 152, C₁₂ = 63.5, C₁₃ = 51.4, C₂₂ = 126, C₂₃ = 60.0, C₃₃ = 144, C₄₄ = 11.2, C₅₅ = 23.0, C₆₆ = −92.8, C₁₅ = −21.1, C₂₅ = 8.5, C₃₅ = 0.6, C₄₆ = −86.7 (atoms relaxed under strains of about 1%, x along a and y in the plane of a and b). By those the crystal would be mechanically unstable, but such a fit can't show that it is. These numbers may be far off, and don't count as results.", "That fit includes the lower structure's stress, so its numbers aren't this crystal's.", "The remaining notes are on the crystal's structure and ground state.", "The crystal's relaxation moved far from the starting structure."]}, "run_times": {"this_property": ["r²SCAN relaxation in a fixed cell for the elastic constants, 8 runs (8 atoms, 128 k-points): from 10 s (4 steps) to 42 s (10 steps) on 16 vCPUs (AMD EPYC), summing to 3.3 min."]}}